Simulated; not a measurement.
{"formula": "La3Mg2Bi6", "space_group": "C2/m", "property": "plasma frequency and Fermi velocity", "method": {"name": "r²SCAN+rVV10", "program": "The DFT code and BoltzTraP2 26.3.1", "known_error": "In our tests on 28 metals, its plasma frequencies missed the measured ones by 13% in the median and were mostly too high, most of all in the magnets Fe and FeSn, at 1.7 and 2.6 times the measured."}, "notes": ["BoltzTraP2 interpolated the bands from 5201 irreducible k-points. The sums over the Fermi surface are at 300 K, without spin–orbit coupling. The plasma frequency is Drude's, unscreened. All electrons are taken to have one mean free path λ, which isn't calculated. Correlations that make electrons heavier are left out."], "values": {"plasma_frequency_eV": 3.87, "rms_fermi_velocity_1e5_m_per_s": 11.9, "resistivity_times_mean_free_path_1e-16_ohm_m2": 40.2, "lowest_plasma_frequency_eV": 0.47, "highest_plasma_frequency_eV": 4.74, "resistivity_times_mean_free_path_along_best_axis_1e-16_ohm_m2": 26.7, "resistivity_times_mean_free_path_along_worst_axis_1e-16_ohm_m2": null}, "structure": {"cell": {"a": 23.061, "b": 4.528, "c": 13.653, "beta": 101.36}, "sites": [["La", "4i", 0.1106, 0, 0.865], ["La", "4i", 0.1123, 0, 0.5433], ["La", "4i", 0.1142, 0, 0.2042], ["Mg", "4i", 0.2515, 0, 0.094], ["Mg", "4i", 0.2518, 0, 0.4065], ["Bi", "2a", 0, 0, 0], ["Bi", "2d", 0, 0.5, 0.5], ["Bi", "4i", 0.0031, 0, 0.3347], ["Bi", "4i", 0.3319, 0, 0.609], ["Bi", "4i", 0.3326, 0, 0.9466], ["Bi", "4i", 0.337, 0, 0.2781], ["Bi", "4i", 0.4977, 0, 0.8326]], "relaxed_in": "r²SCAN+rVV10", "starting_structure": "a guess, made by putting other elements into another crystal's structure, and relaxing or resizing it with learned potentials"}, "ground_state": {"method": "r²SCAN+rVV10", "program": "dft", "energy_above_hull_meV_per_atom": 0, "magnetic_order": "none"}, "notes_on_the_results": {"notes": ["The plasma frequency is 4.74 eV along c, 4.70 along b and 0.47 normal to the bc plane, with a root mean square of 3.87. On their own k-mesh, these sums have 0.13 states per eV and atom at the Fermi level.", "The resistivity times λ is 26.7 × 10⁻¹⁶ Ω m² along c, 27.2 along b and 2200 normal to the bc plane, with a harmonic mean of 40.2. A product of over 999 isn't given as a value, since it is only rough, and the k-mesh's noise can make it far too low."]}, "run_times": {"this_property": ["r²SCAN+rVV10 single point with band energies, 16 runs (22 atoms, 81 k-points): from 38 s (bands at 36 k-points) to 5.7 min (bands at 1,040 k-points) on 16 vCPUs, summing to 50 min.", "BoltzTraP2, band interpolation and Boltzmann transport, 5 runs (22 atoms): from 2 s (3 bands, 36 irreducible k-points) to 13 s (4 bands, 1,828 irreducible k-points) on 4 vCPUs (AMD EPYC), summing to 25 s.", "BoltzTraP2, band interpolation and Boltzmann transport (22 atoms, 4 bands, 5,201 irreducible k-points): 68 s on 32 vCPUs (AMD EPYC).", "Together these used 14 vCPU-hours."]}}